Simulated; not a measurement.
{"formula": "Ca2RhAg3", "space_group": "R-3m", "property": "orbital make-up of the electronic states", "method": {"name": "r²SCAN, with Löwdin's projections of the states", "program": "our DFT code", "known_error": "In our tests on 61 crystals, our DFT code and VASP agreed within 0.05 eV on a centre and 1 point on a share nine times in ten, but another choice of orbitals often changes a share by 10 to 60% of itself, and typically moves a centre by 0.1 eV, or by 0.3 for an early metal's d and 0.7 for a metal's p."}, "notes": ["Our DFT code projects the states on free atoms' orbitals, made orthogonal by Löwdin's method, and our own script averages over energy, so counts and shares are approximate.", "A shell's centre is the mean energy of the middle 80% of its filled states, over all its element's atoms, and its marks are the means around their 10% and 90% points. Its count includes its share of the bonds, so a formally empty shell has one too.", "Energies are from the Fermi level, and states are counted down to −12 eV. A shell may have gaps between its marks, so its centre is a mean and needn't be a level. Weight in a distant band can pull a mark far out, and the centre too.", "Densities of states are of both spins, and are converged to about 5%, except beside narrow peaks and in dips. Those at the Fermi level are averaged over about 0.1 eV, so beside a steep edge they take in its tail.", "The empty d shell of Ca is projected on for the shares, and not for the counts.", "The d shell of Ca is wide enough to take in part of the neighbours' states, so its weight at the Fermi level can be too high."], "caution": "Some of these results are doubtful; see the notes after them.", "structure": {"cell": {"a": 5.505, "c": 14.012}, "sites": [["Ca", "6c", 0, 0, 0.3715], ["Rh", "3a", 0, 0, 0], ["Ag", "9d", 0.5, 0, 0.5]], "relaxed_in": "r²SCAN", "starting_structure": "a guess, made by putting other elements into another crystal's structure, and relaxing or resizing it with learned potentials"}, "values": {"filled_shells": {"Rh 4d": {"electrons_per_atom": 8.9, "centre_eV": -1.56, "lower_mark_eV": -3.2, "upper_mark_eV": -0.9}, "Ag 4d": {"electrons_per_atom": 9.9, "centre_eV": -5.08, "lower_mark_eV": -6.1, "upper_mark_eV": -4.0}}, "states_at_the_fermi_level_per_eV_per_atom": 0.36, "mean_states_per_eV_per_atom_in_ranges_from_the_fermi_level": {"−1.5 to 0 eV": 0.78, "−0.3 to 0 eV": 0.38, "0 to 0.3 eV": 0.39, "0 to 1.5 eV": 0.52}, "shares_at_the_fermi_level_percent": {"Ca 3d": 23, "Rh 4d": 18, "Ag 4d": 6, "the rest": 53}, "states_at_the_fermi_level_per_eV_per_atom_of_its_element": {"Ca 3d": 0.25, "Rh 4d": 0.4, "Ag 4d": 0.042}}, "ground_state": {"method": "r²SCAN", "program": "our DFT code", "energy_above_hull_meV_per_atom": 28, "magnetic_order": "none"}, "notes_on_the_results": {"notes": ["Within 1.5 eV of the Fermi level the density of states, per eV and atom and averaged over about 0.1 eV, is highest (2.49) at −1.40 eV. It stays above half of that from −1.68 to −1.23 eV, which reaches beyond those 1.5 eV. Within 1.5 eV of the Fermi level it is lowest (0.27) at −0.95 eV.", "The rest of the states lies in shells that aren't named, such as most elements' outer s, or in no orbital, as between the atoms. At the Fermi level it is so large that the named shells are a poor description. Most metals' empty p shells aren't projected on, so their neighbours' counts and shares take in part of that weight."]}, "run_times": {"this_property": ["Our DFT code, r²SCAN single point with density of states, 2 runs (6 atoms, 8×8×8 k-mesh, 15×15×15 k-mesh for the density of states): 13 to 14 s each on 16 vCPUs (AMD EPYC).", "Of these, the runs added for the analysis of the shells (methods run: r²SCAN) used 3.5 vCPU-minutes.", "Of these, the runs added for the analysis of the Fermi level (methods run: r²SCAN) used 3.7 vCPU-minutes.", "A calculation may also rest on runs that weren't added for it."]}}